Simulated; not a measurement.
{"series": "Wet etching by water, helped by H₃PO₄, with 3 further water molecules: SiF–OSi(OH)₃, with F or OSi(OH)₃ on the centre", "what_changes": "the number of OSi(OH)₃ groups on the centre", "about": "These values are gathered from the members' own records, and the series may have further members that aren't given here. A pair of members is compared in the methods that have both. The methods disagree on it if two put it in opposite orders, each by more than any stated margin, and it's otherwise too close to tell if one is within that margin. Signs are counted likewise. A percentage is null where the mean size is within the margin. Agreement between methods doesn't show that they're right.", "quantities": [{"quantity": "the free-energy barrier at 25 °C, in kJ/mol, as the largest rise from the separate reactants, their complex or an intermediate", "methods_and_checks": ["Each cluster is a free molecule, whose name gives the bond that breaks after a dash, or as atoms 1 and 2 of its SMILES, and one step's rate isn't a film's etch rate. The functionals' values are def2-TZVPD single points by PySCF 2.15.1, in SMD water unless another continuum is named, on B3LYP-D4's structures, which a learned potential proposed, and with B3LYP-D4's vibrations. Any CCSD(T) is Psi4 1.11's DLPNO, with MP2's correction to the basis limit and ωB97M-V's solvation. The separate reactants are the cluster alone, and the etchant with its waters, each at 1 mol/L but for water, which is pure. Every method's barrier is along the path whose top is the lowest found by ωB97M-V, though it may start from a minimum beside that path, and every method's highest free energy is on that same path, which needn't be the lowest by the other methods. These calculations missed their check against measurements. ωB97M-V's barriers are 13 kJ/mol (17%) off on average for molecules in water, and order 49 of 53 clearly different pairs rightly, but its differences are about as far off as the measured ones are large. Against films' etch rates it's 27 kJ/mol (30%) off for Si, Ge and their compounds, and 44 (54%) too low for metals' oxides. It orders only 24 of 35 clear pairs of films rightly, and wrongly makes nitride faster than silica in dilute HF, and Ge slower than Si in H₂O₂.", "Water's own path also runs in such a bath, so a barrier above water's doesn't mean that this etchant slows the step."], "members": [{"member": "SiF₃–OSi(OH)₃", "note": "Associative.", "ωB97M-V": 39.8, "PBE0-D3(BJ)": 43.5, "r²SCAN-D4": 35.7, "LC-ωPBE-D3(BJ)": 40.7, "ωB97M-V in C-PCM": 48.9}, {"member": "Si(OSi(OH)₃)F₂–OSi(OH)₃", "note": "Associative.", "ωB97M-V": 52.5, "PBE0-D3(BJ)": 56.1, "r²SCAN-D4": 50.8, "LC-ωPBE-D3(BJ)": 49.3, "ωB97M-V in C-PCM": 60.0}, {"member": "Si(OSi(OH)₃)₂F–OSi(OH)₃", "note": "Associative.", "ωB97M-V": 66.7, "r²SCAN-D4": 61.2, "LC-ωPBE-D3(BJ)": 64.5, "ωB97M-V in C-PCM": 70.0}]}, {"quantity": "the path's highest free energy above the separate reactants at 25 °C, in kJ/mol", "methods_and_checks": ["Each cluster is a free molecule, whose name gives the bond that breaks after a dash, or as atoms 1 and 2 of its SMILES, and one step's rate isn't a film's etch rate. The functionals' values are def2-TZVPD single points by PySCF 2.15.1, in SMD water unless another continuum is named, on B3LYP-D4's structures, which a learned potential proposed, and with B3LYP-D4's vibrations. Any CCSD(T) is Psi4 1.11's DLPNO, with MP2's correction to the basis limit and ωB97M-V's solvation. The separate reactants are the cluster alone, and the etchant with its waters, each at 1 mol/L but for water, which is pure. Every method's barrier is along the path whose top is the lowest found by ωB97M-V, though it may start from a minimum beside that path, and every method's highest free energy is on that same path, which needn't be the lowest by the other methods. These calculations missed their check against measurements. ωB97M-V's barriers are 13 kJ/mol (17%) off on average for molecules in water, and order 49 of 53 clearly different pairs rightly, but its differences are about as far off as the measured ones are large. Against films' etch rates it's 27 kJ/mol (30%) off for Si, Ge and their compounds, and 44 (54%) too low for metals' oxides. It orders only 24 of 35 clear pairs of films rightly, and wrongly makes nitride faster than silica in dilute HF, and Ge slower than Si in H₂O₂.", "Water's own path also runs in such a bath, so a barrier above water's doesn't mean that this etchant slows the step."], "members": [{"member": "SiF₃–OSi(OH)₃", "ωB97M-V": 39.8, "PBE0-D3(BJ)": 43.5, "r²SCAN-D4": 35.7, "LC-ωPBE-D3(BJ)": 40.7, "ωB97M-V in C-PCM": 48.9}, {"member": "Si(OSi(OH)₃)F₂–OSi(OH)₃", "ωB97M-V": 52.5, "PBE0-D3(BJ)": 43.3, "r²SCAN-D4": 36.8, "LC-ωPBE-D3(BJ)": 47.0, "ωB97M-V in C-PCM": 60.0}, {"member": "Si(OSi(OH)₃)₂F–OSi(OH)₃", "ωB97M-V": 66.7, "PBE0-D3(BJ)": 64.9, "r²SCAN-D4": 57.3, "LC-ωPBE-D3(BJ)": 64.5, "ωB97M-V in C-PCM": 70.0}], "agreement": {"margin": 4.0, "all methods": {"on_each_member's_sign": {"agree": 3, "disagree": 0}, "on_each_pair's_order": {"agree": 2, "disagree": 0, "too_close_to_tell": 1}}, "PBE0-D3(BJ) against ωB97M-V": {"on_each_member's_sign": {"agree": 3, "disagree": 0}, "on_each_pair's_order": {"agree": 2, "disagree": 0, "too_close_to_tell": 1}, "mean_difference": -2.43, "mean_absolute_difference_as_percent_of_the_mean_size": 9.2, "mean_absolute_difference_in_changes_between_members_as_percent_of_their_mean_size": 48.0}, "r²SCAN-D4 against ωB97M-V": {"on_each_member's_sign": {"agree": 3, "disagree": 0}, "on_each_pair's_order": {"agree": 2, "disagree": 0, "too_close_to_tell": 1}, "mean_difference": -9.73, "mean_absolute_difference_as_percent_of_the_mean_size": 18.4, "mean_absolute_difference_in_changes_between_members_as_percent_of_their_mean_size": 43.1}, "LC-ωPBE-D3(BJ) against ωB97M-V": {"on_each_member's_sign": {"agree": 3, "disagree": 0}, "on_each_pair's_order": {"agree": 3, "disagree": 0}, "mean_difference": -2.27, "mean_absolute_difference_as_percent_of_the_mean_size": 5.4, "mean_absolute_difference_in_changes_between_members_as_percent_of_their_mean_size": 23.8}, "ωB97M-V in C-PCM against ωB97M-V": {"on_each_member's_sign": {"agree": 3, "disagree": 0}, "on_each_pair's_order": {"agree": 3, "disagree": 0}, "mean_difference": 6.63, "mean_absolute_difference_as_percent_of_the_mean_size": 12.5, "mean_absolute_difference_in_changes_between_members_as_percent_of_their_mean_size": 21.6}}}]}